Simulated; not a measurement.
{"material": "P6₃/mmc V₂AlC(0001) on P-3m1 Cs₂PtC₂(10-10)", "family": "metals on semiconductors and insulators", "design": {"substrate": "Cs2PtC2", "film": "V2AlC", "fit": 1}, "method": "One abrupt interface between two stoichiometric slabs in vacuum, at 0 K, with the film strained to the substrate. Indices are on the axes of each space group's standard setting. Each crystal was relaxed beforehand in r²SCAN+rVV10 in VASP. The learned potential PET-MAD ranked its faces and endings, and with D3 chose the arrangement, and but for magnetic metals and some other magnets set the film's thinning and inner displacements and each slab's far face, which DFT holds as they are. r²SCAN+rVV10 in our DFT code (PAW, 480 eV, dipole correction) relaxed up to 6 Å on each side of the interface, and the same atoms of each slab alone, for up to three pairs of endings. The values are those of the pair with the highest work of separation less the cost of its two cuts, which is the potential's less what the bare slabs gain in DFT. Band edges are those of the unstrained bulk crystals in HSE06, plus any spin–orbit shift from r²SCAN in VASP, lined up by the atoms' potentials in each slab's middle, and followed to the interface along any field there.", "check_against_measurements": {"summary": "The barriers were compared with published measurements on 249 pairs, whatever face was measured and with a pair's two barriers related by its measured gap, and were 0.45 eV off for electrons and 0.53 for holes (root mean square), with the largest misses on wide gaps. Their differences between two substrates under one metal beat predicting none, though for electrons only narrowly without the gaps of over 5 eV, but those between two metals on one substrate didn't: they were 0.44 eV off against 0.38, though 70% of those measured at 0.2 eV or more had the right sign. The works were compared with those of 62 pairs, mostly from liquid drops on ceramics or glass and then raised by 28% (the median by which the solid metals' calculated surface energies exceed their liquids' measured surface tensions), and were 0.76 J/m² too high on average, most of all on nitrides, SiC and diamond, and their differences were worse than predicting none (1.04 against 0.54 J/m²). The dipole is unchecked. Where two metals' barriers were calculated to differ by 0.65 eV or more, the measured difference was typically a third of that, so a ranking of metals is the calculation's, and may not hold in real contacts. The 25 electron barriers that were calculated at 0.6 eV or less, with 1.5 eV or more for holes, were 0.5 eV too low on average. About a fifth of the library was added after this comparison: most of its magnets, ordered alloys and semimetals, every crystal of over 24 atoms, and those with Pr, Nd or a noble gas. Eleven electron barriers with those metals, seven of them Cr's, were then 0.77 eV off, or 0.43 without Cr on BN, which was 2.2 eV too low. Three more were stopped unfinished.", "properties": {"electron barrier": {"bar": "missed, with an error in a change of substrate of 0.63 eV, against a bar of 0.40 and 1.31 for predicting no change", "least_change_taken_as_resolved": "0.65 eV"}, "hole barrier": {"bar": "missed, with an error in a change of substrate of 0.80 eV, against a bar of 0.40 and 1.71 for predicting no change", "least_change_taken_as_resolved": "0.8 eV"}}, "failed": {"a barrier's change between two metals on one substrate": "an error of 0.44 eV, against a bar of 0.40 and 0.38 for predicting no change", "work of separation": "an error in a change of 1.04 J/m², against a bar of 0.45 and 0.54 for predicting no change"}}, "known_limit": "Against measurements of liquid metals on crystals with a gap, this method's works of separation did worse than predicting no change. They are those of ideal, clean faces, and can be many times the measured ones, above all on diamond, SiC and nitrides.", "warnings": ["Nothing tests how far the two crystals would react in time, or whether this interface could be grown. Other faces, endings or oxygen contents can give very different values."], "caution": "Some of these results are doubtful; see the notes after them.", "substrate": {"formula": "Cs2PtC2", "space_group": "P-3m1", "lattice_lengths_A": [5.638, 5.638, 5.199], "face": "(10-10)", "cells_in_the_ending": 1, "outer_planes_before_relaxing": "Cs, PtC₂ at 1.6 Å", "on_the_relaxed_bare_face": "each element's outermost atom lies at a depth of 0.0 Å for Cs, 1.5 Å for C and 1.5 Å for Pt", "hse06_gap_eV": 1.51, "r2scan_rvv10_gap_without_spin_orbit_coupling_eV": 1.31, "spin_orbit_coupling_included": true, "bare_ionisation_energy_eV": 1.82, "bare_electron_affinity_eV": 0.31}, "film": {"formula": "V2AlC", "space_group": "P6_3/mmc", "lattice_lengths_A": [2.88, 2.88, 13.097], "face": "(0001)", "cells_in_the_ending": 1, "outer_planes_before_relaxing": "V, C at 1.1 Å, V at 2.3 Å", "on_the_relaxed_bare_face": "each element's outermost atom lies at a depth of 0.0 Å for V, 1.0 Å for C and 4.3 Å for Al", "note": "The lattice lengths are the unstrained crystal's, and the bare levels the strained film's.", "bare_work_function_eV": 4.84}, "fit": "4 cells of V₂AlC(0001) on 1 of Cs₂PtC₂(10-10), with [1-100] along [0001], in 29.3 Å² and 57 atoms; the film is strained by +4.2% and −2.1% in the plane and −0.6% along its normal", "values": {"electron_barrier_eV": 1.48, "hole_barrier_eV": 0.04, "work_of_separation_J_per_m2": 0.42, "shortest_distance_across_A": 3.51, "interface_dipole_eV": 3.06}, "standard_errors": {"electron_barrier_eV": 0.2, "hole_barrier_eV": 0.2, "interface_dipole_eV": 0.2}, "definitions": {"electron_barrier_eV": "The substrate's conduction edge less the Fermi level.", "hole_barrier_eV": "The Fermi level less the substrate's valence edge.", "work_of_separation_J_per_m2": "The energy to part the interface into two relaxed slabs, with the film still strained.", "shortest_distance_across_A": "The shortest distance between an atom of the substrate and one of the film.", "interface_dipole_eV": "How far joining raises the film's levels against the substrate's, from where a common vacuum level puts them.", "standard_errors": "Rough allowances for tied endings, a field in a slab, charge in r²SCAN's bands or a semimetal's gap on the k-mesh. They aren't statistical, and leave out the method's own error."}, "search": ["the learned potential PET-MAD, with D3's dispersion, relaxed 32 placings of 2 pairs of endings, and has a work of separation of 0.66 J/m² for this one", "Cs₂PtC₂ ends, before relaxing and in one cell of its face, in Cs, PtC₂ at 1.6 Å", "V₂AlC ends, before relaxing and in one cell of its face, in V, C at 1.1 Å, V at 2.3 Å"], "other_endings": ["in the same DFT with V₂AlC ending in Al, V at 2.1 Å, which ranks 0.02 J/m² behind: electron barrier 1.47 eV, hole barrier 0.05 eV, dipole +2.55 eV and work of separation 0.34 J/m², with a bare work function of 4.32 eV for V₂AlC and Al–Cs nearest across (its joined cell's furthest atom, of Pt, moved 0.11 Å; less sure, for charge in r²SCAN's own bands)"], "bonding": "shortest distance across 3.51 Å (V–Cs, the film's atom first); contacts within 1.17 times their covalent radii and 0.7 Å of both atoms' shortest: V–Cs 3.4 per nm² at 3.51 Å", "structure": {"cell_A": [[5.199, 0.0, 0.0], [0.0, 5.638, 0.0], [0.0, 0.0, 50.4]], "symbols": "Cs Pt C C Cs Cs Pt C C Cs Cs Pt C C Cs Cs Pt C C Cs Cs Pt C C Cs Al V C V Al V C V Al V C V Al V C V Al V C V Al V C V Al V C V Al V C V", "substrate_atoms": 25, "positions_from_the_learned_potential_A": [[3.61, 2.84, 6.77], [0.29, 0.01, 8.33], [3.52, 0.01, 8.36], [2.26, 0.01, 8.34], [1.43, 2.82, 10.01], [3.76, 5.64, 11.58], [0.0, 2.82, 13.21], [3.23, 2.82, 13.21], [1.96, 2.82, 13.21], [1.44, 0.0, 14.84], [3.76, 2.82, 16.46], [0.0, 0.0, 18.09], [3.23, 0.0, 18.09], [1.96, 0.0, 18.09], [1.44, 2.82, 19.72], [3.76, 5.64, 21.35], [0.0, 2.82, 22.97], [3.23, 2.82, 22.97], [1.96, 2.82, 22.97], [1.44, 5.64, 24.61], [3.69, 2.83, 26.3], [5.15, 0.01, 27.79], [3.18, 0.01, 27.8], [1.91, 0.01, 27.78], [1.32, 2.83, 29.53], [2.76, 2.85, 43.63], [3.65, 4.26, 41.44], [4.53, 2.85, 40.33], [2.8, 2.85, 39.21], [3.69, 4.26, 37.07], [2.8, 2.85, 34.92], [4.52, 2.85, 33.82], [3.65, 4.25, 32.73], [2.76, 0.03, 43.63], [3.65, 1.44, 41.44], [4.53, 0.03, 40.33], [2.8, 0.03, 39.21], [3.69, 1.44, 37.07], [2.8, 0.03, 34.91], [4.53, 0.03, 33.78], [3.65, 1.45, 32.74], [0.16, 4.26, 43.63], [1.05, 0.03, 41.44], [1.93, 4.26, 40.33], [0.2, 4.26, 39.21], [1.09, 0.03, 37.07], [0.2, 4.27, 34.92], [1.93, 4.26, 33.8], [1.05, 0.03, 32.73], [0.16, 1.44, 43.63], [1.05, 2.85, 41.44], [1.93, 1.44, 40.33], [0.2, 1.44, 39.21], [1.09, 2.85, 37.07], [0.2, 1.43, 34.92], [1.92, 1.44, 33.8], [1.04, 2.85, 32.75]], "relaxed_positions_A": [[3.61, 2.84, 6.77], [0.29, 0.01, 8.33], [3.52, 0.01, 8.36], [2.26, 0.01, 8.34], [1.43, 2.82, 10.01], [3.76, 5.64, 11.58], [0.0, 2.82, 13.21], [3.23, 2.82, 13.21], [1.96, 2.82, 13.21], [1.44, 0.0, 14.84], [3.76, 2.82, 16.46], [0.0, 0.0, 18.09], [3.23, 0.0, 18.09], [1.96, 0.0, 18.09], [1.44, 2.82, 19.72], [3.76, 5.64, 21.35], [0.0, 2.82, 22.97], [3.23, 2.82, 22.97], [1.96, 2.82, 22.97], [1.41, 5.64, 24.54], [3.66, 2.83, 26.19], [5.06, 0.01, 27.72], [3.1, 0.01, 27.74], [1.83, 0.01, 27.73], [1.29, 2.83, 29.39], [2.81, 2.85, 43.78], [3.7, 4.26, 41.58], [4.58, 2.85, 40.47], [2.85, 2.85, 39.35], [3.74, 4.26, 37.21], [2.83, 2.85, 35.06], [4.55, 2.85, 33.93], [3.67, 4.25, 32.88], [2.81, 0.03, 43.78], [3.7, 1.44, 41.58], [4.58, 0.03, 40.47], [2.85, 0.03, 39.35], [3.74, 1.44, 37.21], [2.83, 0.03, 35.05], [4.56, 0.03, 33.91], [3.67, 1.44, 32.88], [0.21, 4.26, 43.78], [1.1, 0.03, 41.58], [1.98, 4.26, 40.47], [0.25, 4.26, 39.35], [1.14, 0.03, 37.21], [0.23, 4.26, 35.06], [1.96, 4.26, 33.92], [1.08, 0.03, 32.87], [0.21, 1.44, 43.78], [1.1, 2.85, 41.58], [1.98, 1.44, 40.47], [0.25, 1.44, 39.35], [1.14, 2.85, 37.21], [0.23, 1.43, 35.06], [1.96, 1.44, 33.92], [1.07, 2.85, 32.9]], "largest_force_eV_per_A": 0.043}, "notes_on_the_results": {"warnings": ["The Fermi level has reached r²SCAN's own valence band, whose carriers hold it back, so the barriers are less sure. The edges are read just behind the relaxed atoms."]}, "run_times": ["structure search with the learned potential PET-MAD and D3 (57 atoms): 118 s on 16 vCPUs (Intel Xeon).", "r²SCAN+rVV10 potentials and edges of a bulk crystal in our DFT code (5 atoms): 6 s on 16 vCPUs (AMD EPYC).", "HSE06 band edges of a bulk crystal in our DFT code (5 atoms): 8 s on 16 vCPUs (AMD EPYC).", "r²SCAN+rVV10 relaxation of a slab in our DFT code, 5 runs (25 to 57 atoms): 38 to 343 s each on 16 vCPUs (Intel Xeon).", "r²SCAN+rVV10 single point of a slab in our DFT code, 5 runs (25 to 57 atoms): 31 to 172 s each on 16 vCPUs (Intel Xeon)."]}